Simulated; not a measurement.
{"reaction": "RhCl(PF3)2 + SiH2Cl2 → RhH(SiHCl2)Cl(PF3)2", "what": "Oxidative addition in the gas: the metal inserts into the Si–H bond of SiH2Cl2.", "about": "One reaction of two uncharged molecules in the gas. The first is a precursor for atomic layer or chemical vapour deposition, a fragment of one or the product of its earlier exchanges, and the other a co-reactant, etchant, by-product or radical that it may meet. Such reactions run where doses overlap, and are only analogues of those on a surface. The reaction was listed by rule, so the same pair may react faster in another way, and its molecules may never have been made. Each is taken as a monomer, though some, such as BH3 and many of Al's, dimerise. Formulas show which atoms are joined, and no multiple bonds.", "method": {"program": "PySCF 2.15.1, in Gaussian basis sets with density fitting. Elements beyond Kr have scalar-relativistic core potentials, and lighter ones no relativity.", "search": "The learned potential OrbMol-v2 searched each molecule's shapes, conformers and spins. It sought the path from random guesses with the bonds half made, and by drawing the free molecules together, and followed each saddle down on both sides. Isomers of one complex are taken to interconvert freely.", "structures": "The lowest few forms of each molecule and the lowest path's saddles were relaxed in ωB97X-D3(BJ), in def2-TZVP with def2-SVP on C and H. So were that path's intermediates, and the reactants' complex and the deepest one where the potential binds them by over 34 kJ/mol, in one whole spin. That functional also gave the harmonic vibrations (by finite differences), the dipoles, the Mayer bond orders and the Hirshfeld charges, whose free atoms are spherical, spin-restricted Hartree–Fock ones.", "energies": "Single points on those structures in def2-TZVPD, with no counterpoise correction. ωB97M-V is the main method, and each molecule has the spin that is lowest in it. Open shells are unrestricted, and so is a singlet saddle, pair's complex or molecule with a partly filled d shell, where ωB97X-D3(BJ) finds that lower. Those states were tested for stability only in that functional, from which the others start. The d⁰ molecules of Cr, Ru and Os were tested too, unless a doubt says otherwise, but are taken as open shells only where all four functionals prefer that by 8 kJ/mol or more, since exact exchange favours it. Other singlet molecules are restricted and untested. r²SCAN has no exact exchange, and usually puts barriers too low. Spin–orbit coupling is left out, but for the levels of free O, OH and halogen atoms, which are from separate first-order PBE0 runs in our DFT code.", "thermal_terms": "Ideal gases at 1 bar, of rigid rotors with unscaled harmonic vibrations, each in one conformer. The entropy of modes under about 100 cm⁻¹ is damped by Grimme's formula. All the methods share these terms.", "rates": "Transition-state theory from the free reactants over each saddle, with Eckart's tunnelling. That is in series with their meeting, as hard spheres 5 Å across, and with the products' parting, by detailed balance with such a meeting (or for a single product, with its falling apart at kT/h). They're forward rates, in the limit of high pressure, with any complex in a steady state. An error of 10 kJ/mol changes one eightfold at 300 °C. The shared entropies' error can be tenfold too, and isn't in the spread."}, "known_errors": ["Against measurements on small molecules, ωB97M-V missed three of our five marks. Its reaction enthalpies are off by 7 kJ/mol on average (8%) in 27 cases with no transition metal, which passed, and by 20 (24%) in 14 with one, which missed. Its 16 rates of abstraction are off threefold on average, which passed. Its 12 other rates are off twentyfold, and their changes between like cases by 106%, which missed. The worst are its only two of transition metals: Ti(NMe2)4 with NH3 is ten million times too slow, for no known reason, and Fe(CO)4 with H2, which changes spin, 20,000 times too fast. Its 20 activation energies are off by 7 kJ/mol (42%), which missed. In that order CCSD(T), which lacks that Ti case, is off by 6%, 16%, elevenfold, eightfold and 21%. Four more cases have no calculated rate. Nearly all the rates are of silanes and germanes, and none is of Mo, W, Ru, Rh or Ir, nor of an exchange between centres, a silylation, an addition to an oxo or a transfer of O.", "In 47 random cases with a rate, most of them small, a separate search from other random starts gave one over ten times higher in 1 (2%), by 300,000 times, and over ten times lower in 2.", "DFT refines only the potential's lowest saddle for a stage, unless that fails. "], "molecules": {"RhCl(PF3)2": {"spin": "singlet", "charges_e": ["Rh +0.13"], "dipole_D": 2.99, "symmetry_number": 1}, "SiH2Cl2": {"spin": "singlet", "reacting_bonds": ["Si–H 1.47 Å, order 0.94"], "charges_e": ["Si +0.35"], "dipole_D": 1.23, "symmetry_number": 2}, "RhH(SiHCl2)Cl(PF3)2": {"spin": "singlet", "reacting_bonds": ["Rh–Si 2.26 Å, order 0.99", "Rh–H 1.56 Å, order 0.73"], "charges_e": ["Rh +0.08"], "dipole_D": 2.95, "symmetry_number": 1}}, "the_parted_bond_in_the_product": "Si–H 2.05 Å, order 0.21", "reaction_enthalpy_at_298_K_kJ_mol": {"ωB97M-V": -99.9, "PW6B95-D3(BJ)": -93.1, "PBE0-D3(BJ)": -102.5, "r²SCAN-D4": -104.7, "range": "11.6 kJ/mol, 12% of their mean size", "signs": "agree"}, "of_which_zero_point_kJ_mol": 2.5, "reaction_entropy_at_298_K_J_mol_K": -171.8, "ωB97M-V_reaction_free_energy_at_1_bar_kJ_mol": {"100 °C": -34.9, "200 °C": -16.6, "300 °C": 1.5, "400 °C": 19.6}, "paths": [{"whole_spin": "singlet", "tries": 64, "path": "The lowest found. A lower one may exist.", "stages": [{"no_barrier": "On the potential the free reactants can fall together into the product with no barrier. ωB97X-D3(BJ) single points at 23 places on that approach, from +4 to -116 kJ/mol over those molecules in their lowest spins, show none over 4 kJ/mol, though one between two of them wouldn't show, and that functional and basis tend to bind more than ωB97M-V does."}], "lowest_complexes_found": [{"what": "the reactants' complex", "enthalpy_over_the_free_reactants_at_298_K_kJ_mol": {"ωB97M-V": -75.5, "PW6B95-D3(BJ)": -71.6, "PBE0-D3(BJ)": -72.8, "r²SCAN-D4": -69.4, "range": "6.1 kJ/mol, 8% of their mean size", "signs": "agree"}, "entropy_at_298_K_J_mol_K": -175.0, "parting": ["Si–H 1.46 Å, order 0.95"], "forming": ["Rh–Si 3.63 Å, order 0.00", "Rh–H 3.93 Å, order 0.00"], "other_bonds_between_the_two": ["Rh–Cl 2.44 Å, order 0.41", "Cl–Si 2.94 Å, order 0.18"], "charge_on_the_first_reactants_atoms_e": -0.09}]}], "rates": {"no_saddle": "The methods enter only by the reaction's free energy, so their agreement says nothing of the rate's error.", "°C": [100, 200, 300, 400], "log10_rate_constant_cm3_per_molecule_and_s": {"hard spheres": [-9.6, -9.5, -9.5, -9.5]}, "ωB97M-V_log10_chance_per_collision": [0.0, 0.0, 0.0, 0.0], "ωB97M-V_limited_at_300_°C_by": "the reactants' meeting, so this is only a ceiling, and the need to line up can make the real rate far lower"}, "doubts": ["A single product has to lose its energy in collisions, so at a reactor's low pressure the rate can be far lower, or the product may fall apart in another way."], "run_times": ["search over shapes, conformers and spins, with the learned potential OrbMol-v2, 3 runs (5 to 15 atoms): 13 to 58 s each on 4 vCPUs (Intel Xeon).", "ωB97X-D3(BJ) relaxations and vibrations, and single points in four functionals, in PySCF (10 atoms): 1,721 s on 16 vCPUs (AMD EPYC).", "ωB97X-D3(BJ) relaxations and vibrations, and single points in four functionals, in PySCF (5 atoms): 66 s on 4 vCPUs (AMD EPYC).", "ωB97X-D3(BJ) relaxations and vibrations, and single points in four functionals, in PySCF (15 atoms): 6,190 s on 32 vCPUs (AMD EPYC).", "search for a reaction's path, with the learned potential OrbMol-v2 (15 atoms): 407 s on 16 vCPUs (AMD EPYC).", "ωB97X-D3(BJ) single points along a path, in PySCF (15 atoms): 2,607 s on 32 vCPUs (AMD EPYC).", "ωB97X-D3(BJ) relaxation of a complex, its vibrations, and single points in four functionals, in PySCF (15 atoms): 2,467 s on 32 vCPUs (AMD EPYC)."]}